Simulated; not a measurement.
{"formula": "Sc10Al3Sb3", "space_group": "P-62m", "property": "Bader charges", "method": {"name": "r²SCAN, with Bader's analysis of an all-electron density by linearised augmented plane waves (LAPW), on the structure that was relaxed by PAW", "program": "The DFT code, after a first analysis in the DFT code", "known_error": "LAPW is used since a first analysis by PAW showed a very flat density between the atoms. There a small change of the density can create, remove or multiply the electrons outside the atoms, and the DFT code warns that even a small error or strain can change an atom's charge by over 1 e. We give no figure for LAPW's own error, and these values are for one functional, one volume and one k-mesh, and for its default basis. A larger basis can still change or remove a faint maximum."}, "notes": ["Sites are numbered by element in the order of the structure's list, and are given only where an element's atoms differ by 0.05 e or more.", "A Bader charge is not an oxidation state: in a salt it's usually smaller, and in an alloy it also counts how the atoms share the space.", "Our own script averages the atoms' charges, and gives any maximum of the density on a bond between two like atoms of a non-metal or metalloid to those atoms.", "Electrons between the atoms, as in an electride, count as an atom's unless the density has a maximum there.", "The values leave out spin–orbit coupling."], "caution": "The crystal's structure or ground state is in some doubt; see the notes after the results.", "values": {"mean_charges_e": {"Sc": 1.26, "Al": -2.15, "Sb": -2.06}, "charges_of_unlike_sites_e": {"Sc1": 1.28, "Sc2": 1.16, "Sc3": 1.33}, "mean_basin_volumes_Å3": {"Sc": 14.5, "Al": 34.0, "Sb": 36.9}}, "structure": {"cell": {"a": 8.3, "c": 6}, "sites": [["Sc", "3f", 0.2375, 0, 0], ["Sc", "3g", 0.7637, 0, 0.5], ["Sc", "4h", "1/3", "2/3", 0.2406], ["Al", "3f", 0.6053, 0, 0], ["Sb", "3g", 0.3979, 0, 0.5]], "relaxed_in": "r²SCAN", "starting_structure": "a guess, made by putting other elements into another crystal's structure, and relaxing or resizing it with learned potentials"}, "ground_state": {"method": "r²SCAN", "program": "dft", "energy_above_hull_meV_per_atom": 13, "magnetic_order": "ferromagnetic", "kind_of_order_is_decided_in_this_method": false}, "notes_on_the_results": {"notes": ["LAPW finds no maxima of the density that belong to no atom, but a small change of the density could create some.", "A run by PAW on the same build, with a cutoff of 700 eV, has no electrons outside the atoms, and the same charges within 0.01 e.", "The LAPW run was spin-polarised, and its cell of 16 atoms ended with an absolute magnetisation of 1.23 μB, for the first analysis's 1.12. Its warning lost_moment compares with the moments that it began with.", "The remaining notes are on the crystal's structure and ground state.", "The magnetic order is undecided, since the lowest states are too close to rank with confidence. DFT often gives a metal weak moments that the real one lacks, so this one's may not be real."]}, "run_times": {"this_property": ["r²SCAN single point with Bader charges (16 atoms, 324 k-points, spin-polarised): 72 s on 16 vCPUs (AMD EPYC).", "r²SCAN all-electron LAPW single point with Bader charges (16 atoms, 324 k-points, spin-polarised): 29 min on 4 vCPUs (Intel Xeon).", "r²SCAN single point with Bader charges (16 atoms, 324 k-points, spin-polarised, 700 eV cutoff): 6.1 min on 4 vCPUs (Intel Xeon).", "Together these used 2.6 vCPU-hours."]}}